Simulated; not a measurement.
{"series": "Selective deposition: WF₆ [tungsten hexafluoride] on a layer of AcOH [acetic acid] on each surface", "what_changes": "the surface", "about": "These values are gathered from the members' own records, and the series may have further members that aren't given here. A pair of members is compared in the methods that have both. The methods disagree on it if two put it in opposite orders, each by more than any stated margin, and it's otherwise too close to tell if one is within that margin. Signs are counted likewise. A percentage is null where the mean size is within the margin. Agreement between methods doesn't show that they're right.", "quantities": [{"quantity": "the whole precursor's adsorption energy on the full layer, in eV", "methods_and_checks": ["Plane-wave PAW DFT on slabs in the DFT code. Learned potentials proposed the structures, r²SCAN+rVV10 converged them, and any other method is a single point on those. Energies have no zero-point terms. Each member has the fastest of its searched reactions, by transition-state theory at 250 °C and 10 Pa, so the sort can change along the series. A product can fall back until its by-product leaves, or until a further step uses it up, which is assumed to take a second. An H atom that splits off an arriving molecule on a metal is assumed not to return. The layer is one packing in a small periodic cell, on an ideal slab, and a missing molecule repeats in every cell. A real layer has a range of gaps, and boundaries and dirt, and can spread aside to make room. A co-reactant can also change it, as by hydrolysing a silane's remaining ligands. So these numbers don't say whether a real film grows. No barrier in a layer has been checked against a measurement. Forty cases on layers were searched again, from another seed and with twice the effort. In r²SCAN+rVV10, 76 bound states moved by 0.06 eV on average (5% of the binding), and three were lower by 0.2 to 0.9 eV. 126 reactions' tops moved by 0.15 eV (13% of their mean distance from the gas's level): 12 were lower by 0.2 to 1.3 eV, and 14 higher by 0.2 to 1.0. So the fastest rate at 250 °C moved over a hundredfold on 17 of 75 faces. Both searches share their potentials and their rules for sites, and can miss the same path. These are calculated steps on ideal slabs, and no forecast of whether or where a film grows, even where the methods agree. A rule that we built on such steps called 22 of 50 published cases of selective deposition rightly (44%), where always saying “no selectivity” gets 25."], "members": [{"member": "amorphous Al₂O₃ with 7.2 OH per nm²", "r²SCAN+rVV10": -0.56, "rev-vdW-DF2": -0.28, "optB88-vdW": -0.45, "HSE06-D3(BJ)": -0.46, "ωB97M-V": -0.5}, {"member": "amorphous SiO₂ with 4.1 OH per nm²", "r²SCAN+rVV10": -0.45, "rev-vdW-DF2": -0.32, "optB88-vdW": -0.51, "HSE06-D3(BJ)": -0.46, "ωB97M-V": -0.43}, {"member": "amorphous Si₃N₄ with 4.3 NH₂ and 4.3 NH per nm²", "r²SCAN+rVV10": -0.5, "rev-vdW-DF2": -0.37, "optB88-vdW": -0.56, "HSE06-D3(BJ)": -0.51}, {"member": "bare TiN(100)", "note": "It's held by a transfer of charge, with no bond, and so this depends on its coverage.", "r²SCAN+rVV10": -1.05, "rev-vdW-DF2": -0.82, "optB88-vdW": -1.02}, {"member": "bare W(110)", "note": "It's held by a transfer of charge, with no bond, and so this depends on its coverage.", "r²SCAN+rVV10": -0.99, "rev-vdW-DF2": -0.88, "optB88-vdW": -1.04}], "agreement": {"margin": 0.1, "all methods": {"on_each_member's_sign": {"agree": 5, "disagree": 0}, "on_each_pair's_order": {"agree": 6, "disagree": 0, "too_close_to_tell": 4}}, "rev-vdW-DF2 against r²SCAN+rVV10": {"on_each_member's_sign": {"agree": 5, "disagree": 0}, "on_each_pair's_order": {"agree": 6, "disagree": 0, "too_close_to_tell": 4}, "mean_difference": 0.176, "mean_absolute_difference_as_percent_of_the_mean_size": 24.8, "mean_absolute_difference_in_changes_between_members_as_percent_of_their_mean_size": 26.0}, "optB88-vdW against r²SCAN+rVV10": {"on_each_member's_sign": {"agree": 5, "disagree": 0}, "on_each_pair's_order": {"agree": 6, "disagree": 0, "too_close_to_tell": 4}, "mean_difference": -0.006, "mean_absolute_difference_as_percent_of_the_mean_size": 8.7, "mean_absolute_difference_in_changes_between_members_as_percent_of_their_mean_size": 25.4}, "HSE06-D3(BJ) against r²SCAN+rVV10": {"on_each_member's_sign": {"agree": 3, "disagree": 0}, "on_each_pair's_order": {"agree": 0, "disagree": 0, "too_close_to_tell": 3}, "mean_difference": 0.0267, "mean_absolute_difference_as_percent_of_the_mean_size": 7.9, "mean_absolute_difference_in_changes_between_members_as_percent_of_their_mean_size": null}, "ωB97M-V against r²SCAN+rVV10": {"on_each_member's_sign": {"agree": 2, "disagree": 0}, "on_each_pair's_order": {"agree": 0, "disagree": 0, "too_close_to_tell": 1}, "mean_difference": 0.04, "mean_absolute_difference_as_percent_of_the_mean_size": 7.9, "mean_absolute_difference_in_changes_between_members_as_percent_of_their_mean_size": 36.4}}}, {"quantity": "the energy of the fastest reaction's top on the full layer, from the reactants, in eV", "methods_and_checks": ["Plane-wave PAW DFT on slabs in the DFT code. Learned potentials proposed the structures, r²SCAN+rVV10 converged them, and any other method is a single point on those. Energies have no zero-point terms. Each member has the fastest of its searched reactions, by transition-state theory at 250 °C and 10 Pa, so the sort can change along the series. A product can fall back until its by-product leaves, or until a further step uses it up, which is assumed to take a second. An H atom that splits off an arriving molecule on a metal is assumed not to return. The layer is one packing in a small periodic cell, on an ideal slab, and a missing molecule repeats in every cell. A real layer has a range of gaps, and boundaries and dirt, and can spread aside to make room. A co-reactant can also change it, as by hydrolysing a silane's remaining ligands. So these numbers don't say whether a real film grows. No barrier in a layer has been checked against a measurement. Forty cases on layers were searched again, from another seed and with twice the effort. In r²SCAN+rVV10, 76 bound states moved by 0.06 eV on average (5% of the binding), and three were lower by 0.2 to 0.9 eV. 126 reactions' tops moved by 0.15 eV (13% of their mean distance from the gas's level): 12 were lower by 0.2 to 1.3 eV, and 14 higher by 0.2 to 1.0. So the fastest rate at 250 °C moved over a hundredfold on 17 of 75 faces. Both searches share their potentials and their rules for sites, and can miss the same path. These are calculated steps on ideal slabs, and no forecast of whether or where a film grows, even where the methods agree. A rule that we built on such steps called 22 of 50 published cases of selective deposition rightly (44%), where always saying “no selectivity” gets 25."], "members": [{"member": "amorphous Al₂O₃ with 7.2 OH per nm²", "note": "[C₂H₃O₂]* + WF₆ → F* + [C₂H₃O₂]WF₅*, where the inhibitor's group is in square brackets. Somewhere on its path other bonds changed too, or an inhibitor was pushed up.", "r²SCAN+rVV10": 0.79, "rev-vdW-DF2": 1.18, "optB88-vdW": 0.87, "HSE06-D3(BJ)": 1.12, "ωB97M-V": 0.88}, {"member": "amorphous SiO₂ with 4.1 OH per nm²", "note": "[C₂H₃O₂]* + WF₆ → F* + [C₂H₃O₂]WF₅, where the inhibitor's group is in square brackets.", "r²SCAN+rVV10": 0.84, "rev-vdW-DF2": 1.16, "optB88-vdW": 0.93, "HSE06-D3(BJ)": 1.16, "ωB97M-V": 0.9}, {"member": "amorphous Si₃N₄ with 4.3 NH₂ and 4.3 NH per nm²", "note": "WF₆ → WF₅* + F*.", "r²SCAN+rVV10": -0.21, "rev-vdW-DF2": 0.03, "optB88-vdW": -0.23, "HSE06-D3(BJ)": -0.11}, {"member": "bare TiN(100)", "note": "WF₆ → WF₅* + F*. Its top is a constrained structure, and no saddle. Somewhere on its path inhibitors have moved across the face, with no barrier calculated for that. Somewhere on its path other bonds changed too, or an inhibitor was pushed up.", "r²SCAN+rVV10": -0.33, "rev-vdW-DF2": 0.21, "optB88-vdW": -0.11}, {"member": "bare W(110)", "note": "WF₆ → WF₅* + F*. Its top is a constrained structure, and no saddle. Somewhere on its path inhibitors have moved across the face, with no barrier calculated for that.", "r²SCAN+rVV10": 1.8, "rev-vdW-DF2": 2.33, "optB88-vdW": 2.07}], "agreement": {"margin": 0.1, "all methods": {"on_each_member's_sign": {"agree": 3, "disagree": 1, "too_close_to_tell": 1}, "on_each_pair's_order": {"agree": 8, "disagree": 1, "too_close_to_tell": 1}}, "rev-vdW-DF2 against r²SCAN+rVV10": {"on_each_member's_sign": {"agree": 3, "disagree": 1, "too_close_to_tell": 1}, "on_each_pair's_order": {"agree": 8, "disagree": 1, "too_close_to_tell": 1}, "mean_difference": 0.404, "mean_absolute_difference_as_percent_of_the_mean_size": 50.9, "mean_absolute_difference_in_changes_between_members_as_percent_of_their_mean_size": 15.3}, "optB88-vdW against r²SCAN+rVV10": {"on_each_member's_sign": {"agree": 5, "disagree": 0}, "on_each_pair's_order": {"agree": 8, "disagree": 1, "too_close_to_tell": 1}, "mean_difference": 0.128, "mean_absolute_difference_as_percent_of_the_mean_size": 17.1, "mean_absolute_difference_in_changes_between_members_as_percent_of_their_mean_size": 13.6}, "HSE06-D3(BJ) against r²SCAN+rVV10": {"on_each_member's_sign": {"agree": 3, "disagree": 0}, "on_each_pair's_order": {"agree": 2, "disagree": 0, "too_close_to_tell": 1}, "mean_difference": 0.25, "mean_absolute_difference_as_percent_of_the_mean_size": 40.8, "mean_absolute_difference_in_changes_between_members_as_percent_of_their_mean_size": 21.9}, "ωB97M-V against r²SCAN+rVV10": {"on_each_member's_sign": {"agree": 2, "disagree": 0}, "on_each_pair's_order": {"agree": 0, "disagree": 0, "too_close_to_tell": 1}, "mean_difference": 0.075, "mean_absolute_difference_as_percent_of_the_mean_size": 9.2, "mean_absolute_difference_in_changes_between_members_as_percent_of_their_mean_size": null}}}, {"quantity": "the whole precursor's adsorption energy on the layer with one molecule missing, in eV", "methods_and_checks": ["Plane-wave PAW DFT on slabs in the DFT code. Learned potentials proposed the structures, r²SCAN+rVV10 converged them, and any other method is a single point on those. Energies have no zero-point terms. Each member has the fastest of its searched reactions, by transition-state theory at 250 °C and 10 Pa, so the sort can change along the series. A product can fall back until its by-product leaves, or until a further step uses it up, which is assumed to take a second. An H atom that splits off an arriving molecule on a metal is assumed not to return. The layer is one packing in a small periodic cell, on an ideal slab, and a missing molecule repeats in every cell. A real layer has a range of gaps, and boundaries and dirt, and can spread aside to make room. A co-reactant can also change it, as by hydrolysing a silane's remaining ligands. So these numbers don't say whether a real film grows. No barrier in a layer has been checked against a measurement. Forty cases on layers were searched again, from another seed and with twice the effort. In r²SCAN+rVV10, 76 bound states moved by 0.06 eV on average (5% of the binding), and three were lower by 0.2 to 0.9 eV. 126 reactions' tops moved by 0.15 eV (13% of their mean distance from the gas's level): 12 were lower by 0.2 to 1.3 eV, and 14 higher by 0.2 to 1.0. So the fastest rate at 250 °C moved over a hundredfold on 17 of 75 faces. Both searches share their potentials and their rules for sites, and can miss the same path. These are calculated steps on ideal slabs, and no forecast of whether or where a film grows, even where the methods agree. A rule that we built on such steps called 22 of 50 published cases of selective deposition rightly (44%), where always saying “no selectivity” gets 25."], "members": [{"member": "amorphous Al₂O₃ with 7.2 OH per nm²", "r²SCAN+rVV10": -0.55, "rev-vdW-DF2": -0.38, "optB88-vdW": -0.66, "HSE06-D3(BJ)": -0.58, "ωB97M-V": -0.56}, {"member": "amorphous SiO₂ with 4.1 OH per nm²", "r²SCAN+rVV10": -0.4, "rev-vdW-DF2": -0.25, "optB88-vdW": -0.52, "HSE06-D3(BJ)": -0.42, "ωB97M-V": -0.38}, {"member": "amorphous Si₃N₄ with 4.3 NH₂ and 4.3 NH per nm²", "r²SCAN+rVV10": -0.84, "rev-vdW-DF2": -0.48, "optB88-vdW": -0.73, "HSE06-D3(BJ)": -0.7}, {"member": "bare TiN(100)", "r²SCAN+rVV10": -2.56, "rev-vdW-DF2": -1.9, "optB88-vdW": -2.28}, {"member": "bare W(110)", "note": "It's held by a transfer of charge, with no bond, and so this depends on its coverage.", "r²SCAN+rVV10": -1.12, "rev-vdW-DF2": -0.99, "optB88-vdW": -1.14}], "agreement": {"margin": 0.1, "all methods": {"on_each_member's_sign": {"agree": 5, "disagree": 0}, "on_each_pair's_order": {"agree": 9, "disagree": 0, "too_close_to_tell": 1}}, "rev-vdW-DF2 against r²SCAN+rVV10": {"on_each_member's_sign": {"agree": 5, "disagree": 0}, "on_each_pair's_order": {"agree": 9, "disagree": 0, "too_close_to_tell": 1}, "mean_difference": 0.294, "mean_absolute_difference_as_percent_of_the_mean_size": 26.9, "mean_absolute_difference_in_changes_between_members_as_percent_of_their_mean_size": 26.0}, "optB88-vdW against r²SCAN+rVV10": {"on_each_member's_sign": {"agree": 5, "disagree": 0}, "on_each_pair's_order": {"agree": 9, "disagree": 0, "too_close_to_tell": 1}, "mean_difference": 0.028, "mean_absolute_difference_as_percent_of_the_mean_size": 11.7, "mean_absolute_difference_in_changes_between_members_as_percent_of_their_mean_size": 20.9}, "HSE06-D3(BJ) against r²SCAN+rVV10": {"on_each_member's_sign": {"agree": 3, "disagree": 0}, "on_each_pair's_order": {"agree": 3, "disagree": 0}, "mean_difference": 0.03, "mean_absolute_difference_as_percent_of_the_mean_size": 10.6, "mean_absolute_difference_in_changes_between_members_as_percent_of_their_mean_size": 38.6}, "ωB97M-V against r²SCAN+rVV10": {"on_each_member's_sign": {"agree": 2, "disagree": 0}, "on_each_pair's_order": {"agree": 1, "disagree": 0}, "mean_difference": 0.005, "mean_absolute_difference_as_percent_of_the_mean_size": 3.2, "mean_absolute_difference_in_changes_between_members_as_percent_of_their_mean_size": 20.0}}}, {"quantity": "the energy of the fastest reaction's top on the layer with one molecule missing, from the reactants, in eV", "methods_and_checks": ["Plane-wave PAW DFT on slabs in the DFT code. Learned potentials proposed the structures, r²SCAN+rVV10 converged them, and any other method is a single point on those. Energies have no zero-point terms. Each member has the fastest of its searched reactions, by transition-state theory at 250 °C and 10 Pa, so the sort can change along the series. A product can fall back until its by-product leaves, or until a further step uses it up, which is assumed to take a second. An H atom that splits off an arriving molecule on a metal is assumed not to return. The layer is one packing in a small periodic cell, on an ideal slab, and a missing molecule repeats in every cell. A real layer has a range of gaps, and boundaries and dirt, and can spread aside to make room. A co-reactant can also change it, as by hydrolysing a silane's remaining ligands. So these numbers don't say whether a real film grows. No barrier in a layer has been checked against a measurement. Forty cases on layers were searched again, from another seed and with twice the effort. In r²SCAN+rVV10, 76 bound states moved by 0.06 eV on average (5% of the binding), and three were lower by 0.2 to 0.9 eV. 126 reactions' tops moved by 0.15 eV (13% of their mean distance from the gas's level): 12 were lower by 0.2 to 1.3 eV, and 14 higher by 0.2 to 1.0. So the fastest rate at 250 °C moved over a hundredfold on 17 of 75 faces. Both searches share their potentials and their rules for sites, and can miss the same path. These are calculated steps on ideal slabs, and no forecast of whether or where a film grows, even where the methods agree. A rule that we built on such steps called 22 of 50 published cases of selective deposition rightly (44%), where always saying “no selectivity” gets 25."], "members": [{"member": "amorphous Al₂O₃ with 7.2 OH per nm²", "note": "O–H* + WF₆ → O–WF₅* + HF. Somewhere on its path inhibitors have moved across the face, with no barrier calculated for that. Somewhere on its path other bonds changed too, or an inhibitor was pushed up.", "r²SCAN+rVV10": 1.07, "rev-vdW-DF2": 1.33, "optB88-vdW": 1.05, "HSE06-D3(BJ)": 1.28, "ωB97M-V": 1.18}, {"member": "amorphous SiO₂ with 4.1 OH per nm²", "note": "O–H* + WF₆ → O–WF₅* + HF.", "r²SCAN+rVV10": 0.39, "rev-vdW-DF2": 0.62, "optB88-vdW": 0.44, "HSE06-D3(BJ)": 0.54, "ωB97M-V": 0.51}, {"member": "amorphous Si₃N₄ with 4.3 NH₂ and 4.3 NH per nm²", "note": "WF₆ → WF₅* + F*.", "r²SCAN+rVV10": -0.23, "rev-vdW-DF2": 0.12, "optB88-vdW": -0.09, "HSE06-D3(BJ)": -0.11}, {"member": "bare TiN(100)", "note": "[C₂H₃O₂]* + WF₆ → F* + [C₂H₃O₂]WF₅*, where the inhibitor's group is in square brackets. Its top is a constrained structure, and no saddle. Somewhere on its path other bonds changed too, or an inhibitor was pushed up.", "r²SCAN+rVV10": -0.64, "rev-vdW-DF2": 0.0, "optB88-vdW": -0.35}, {"member": "bare W(110)", "note": "WF₆ → WF₅* + F*. Its top is a constrained structure, and no saddle. Somewhere on its path inhibitors have moved across the face, with no barrier calculated for that.", "r²SCAN+rVV10": 0.93, "rev-vdW-DF2": 1.47, "optB88-vdW": 1.19}], "agreement": {"margin": 0.1, "all methods": {"on_each_member's_sign": {"agree": 3, "disagree": 1, "too_close_to_tell": 1}, "on_each_pair's_order": {"agree": 9, "disagree": 1}}, "rev-vdW-DF2 against r²SCAN+rVV10": {"on_each_member's_sign": {"agree": 3, "disagree": 1, "too_close_to_tell": 1}, "on_each_pair's_order": {"agree": 9, "disagree": 1}, "mean_difference": 0.404, "mean_absolute_difference_as_percent_of_the_mean_size": 62.0, "mean_absolute_difference_in_changes_between_members_as_percent_of_their_mean_size": 24.0}, "optB88-vdW against r²SCAN+rVV10": {"on_each_member's_sign": {"agree": 4, "disagree": 0, "too_close_to_tell": 1}, "on_each_pair's_order": {"agree": 9, "disagree": 1}, "mean_difference": 0.144, "mean_absolute_difference_as_percent_of_the_mean_size": 23.3, "mean_absolute_difference_in_changes_between_members_as_percent_of_their_mean_size": 18.1}, "HSE06-D3(BJ) against r²SCAN+rVV10": {"on_each_member's_sign": {"agree": 3, "disagree": 0}, "on_each_pair's_order": {"agree": 3, "disagree": 0}, "mean_difference": 0.16, "mean_absolute_difference_as_percent_of_the_mean_size": 28.4, "mean_absolute_difference_in_changes_between_members_as_percent_of_their_mean_size": 6.9}, "ωB97M-V against r²SCAN+rVV10": {"on_each_member's_sign": {"agree": 2, "disagree": 0}, "on_each_pair's_order": {"agree": 1, "disagree": 0}, "mean_difference": 0.115, "mean_absolute_difference_as_percent_of_the_mean_size": 15.8, "mean_absolute_difference_in_changes_between_members_as_percent_of_their_mean_size": 1.5}}}]}